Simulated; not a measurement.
{"material": "Pnma YF₃(010) on F-43m BeSe(110)", "family": "junctions of semiconductors and insulators", "design": {"substrate": "BeSe", "film": "YF3", "fit": 1}, "method": "One abrupt interface between two stoichiometric slabs in vacuum, at 0 K, with the film strained to the substrate. Indices are on the axes of each space group's standard setting. Each crystal was relaxed beforehand in r²SCAN+rVV10 in VASP. The learned potential PET-MAD ranked its faces and endings, and with D3 chose the arrangement, and but for magnetic metals and some other magnets set the film's thinning and inner displacements and each slab's far face, which DFT holds as they are. r²SCAN+rVV10 in our DFT code (PAW, 480 eV, dipole correction) relaxed up to 6 Å on each side of the interface, and the same atoms of each slab alone, for up to three pairs of endings. The values are those of the pair with the highest work of separation less the cost of its two cuts, which is the potential's less what the bare slabs gain in DFT. Band edges are those of the unstrained bulk crystals in HSE06, plus any spin–orbit shift from r²SCAN in VASP, lined up by the atoms' potentials in each slab's middle, and followed to the interface along any field there.", "check_against_measurements": {"summary": "The valence offsets were compared with published measurements on 103 pairs, whatever face was measured, and the conduction offsets on 40, many of them derived from measured gaps. They were 0.91 and 0.93 eV off (root mean square). Half of the valence offsets were within 0.38 eV, but 19 missed by over 1 eV, and the worst by 3.9 eV. Sorted afterwards, those with a face that is said to be made neutral by a partly filled plane, or with a warning of a field, did no better than predicting no change, and those with a gap of over 6 eV were about 1.2 eV off. The work and the dipole are unchecked. About a fifth of the library was added after this comparison: most of its magnets, ordered alloys and semimetals, every crystal of over 24 atoms, and those with Pr, Nd or a noble gas.", "properties": {"valence offset": {"bar": "missed, with a mean error in a change of 0.92 eV, against a bar of 0.35 and 1.76 for predicting no change", "least_change_taken_as_resolved": "0.95 eV"}, "conduction offset": {"bar": "missed, with a mean error in a change of 0.70 eV, against a bar of 0.35 and 1.42 for predicting no change", "least_change_taken_as_resolved": "0.95 eV"}}}, "warnings": ["Nothing tests whether the two crystals would react, or whether this interface could be grown. Other faces, endings or oxygen contents can give very different values."], "caution": "Some of these results are doubtful; see the notes after them.", "substrate": {"formula": "BeSe", "space_group": "F-43m", "lattice_lengths_A": [5.156, 5.156, 5.156], "face": "(110)", "cells_in_the_ending": 1, "outer_planes_before_relaxing": "BeSe, BeSe at 1.8 Å", "hse06_gap_eV": 3.34, "r2scan_rvv10_gap_without_spin_orbit_coupling_eV": 3.06, "spin_orbit_coupling_included": true, "bare_ionisation_energy_eV": 6.39, "bare_electron_affinity_eV": 3.05}, "film": {"formula": "YF3", "space_group": "Pnma", "lattice_lengths_A": [6.37, 6.835, 4.34], "face": "(010)", "cells_in_the_ending": 1, "outer_planes_before_relaxing": "F₂, Y₂F₂ at 1.3 Å, F₂ at 2.6 Å", "note": "The lattice lengths are the unstrained crystal's, and the bare levels the strained film's.", "hse06_gap_eV": 10.31, "r2scan_rvv10_gap_without_spin_orbit_coupling_eV": 8.72, "spin_orbit_coupling_included": true, "bare_ionisation_energy_eV": 10.8, "bare_electron_affinity_eV": 0.49}, "fit": "2 cells of YF₃(010) on 3 of BeSe(110), with [100] along [1-1-2], in 56.4 Å² and 156 atoms; the film is strained by +2.9% and −0.9% in the plane and −0.3% along its normal", "values": {"valence_offset_eV": -5.82, "conduction_offset_eV": 1.16, "work_of_separation_J_per_m2": 0.54, "shortest_distance_across_A": 1.55, "interface_dipole_eV": -1.41, "alignment": "straddling (type I), with the lower conduction edge in BeSe and the higher valence edge in BeSe"}, "standard_errors": {}, "definitions": {"valence_offset_eV": "The film's valence edge less the substrate's.", "conduction_offset_eV": "The film's conduction edge less the substrate's.", "work_of_separation_J_per_m2": "The energy to part the interface into two relaxed slabs, with the film still strained.", "shortest_distance_across_A": "The shortest distance between an atom of the substrate and one of the film.", "interface_dipole_eV": "How far joining raises the film's levels against the substrate's, from where a common vacuum level puts them."}, "search": ["the learned potential PET-MAD, with D3's dispersion, relaxed 32 placings, and has a work of separation of 0.65 J/m² for this one", "BeSe ends, before relaxing and in one cell of its face, in BeSe, BeSe at 1.8 Å", "YF₃ ends, before relaxing and in one cell of its face, in F₂, Y₂F₂ at 1.3 Å, F₂ at 2.6 Å"], "other_endings": [], "bonding": "shortest distance across 1.55 Å (F–Be, the film's atom first); contacts within 1.17 times their covalent radii and 0.7 Å of both atoms' shortest: F–Be 5.3 per nm² at 1.55–1.60 Å, Y–Se 5.3 per nm² at 2.86–3.16 Å", "structure": {"cell_A": [[3.645, 5.156, 0.0], [-7.291, 5.156, 0.0], [0.0, 0.0, 51.2]], "symbols": "Be Se Be Se Be Se Be Se Be Se Be Se Be Se Be Se Be Se Be Se Be Se Be Se Be Se Be Se Be Se Be Se Be Se Be Se Be Se Be Se Be Se Be Se Be Se Be Se Be Se Be Se Be Se Be Se Be Se Be Se F F Y Y F F F F F F Y Y F F F F F F Y Y F F F F F F Y Y F F F F F F Y Y F F F F F F Y Y F F F F F F Y Y F F F F F F Y Y F F F F F F Y Y F F F F F F Y Y F F F F F F Y Y F F F F F F Y Y F F F F", "substrate_atoms": 60, "positions_from_the_learned_potential_A": [[-1.82, 7.36, 7.28], [-3.64, 6.36, 6.73], [-3.64, 5.17, 8.61], [-5.47, 3.87, 8.67], [-1.82, 7.73, 10.5], [-3.64, 6.44, 10.48], [-3.65, 5.16, 12.3], [-5.47, 3.87, 12.3], [-1.82, 7.73, 14.12], [-3.65, 6.44, 14.12], [-3.65, 5.16, 15.95], [-5.47, 3.87, 15.95], [-1.82, 7.73, 17.77], [-3.65, 6.44, 17.77], [-3.63, 5.13, 19.55], [-1.82, 9.01, 19.6], [-1.82, 7.71, 21.44], [-3.64, 6.45, 21.29], [-3.76, 5.28, 23.14], [-1.87, 9.03, 23.26], [-5.47, 7.36, 7.28], [0.0, 1.21, 6.73], [0.0, 0.01, 8.61], [1.82, 3.87, 8.67], [-5.47, 7.73, 10.5], [0.0, 1.28, 10.48], [-7.29, 5.16, 12.3], [1.82, 3.87, 12.3], [1.82, 2.58, 14.12], [0.0, 1.29, 14.12], [0.0, 0.0, 15.95], [1.82, 3.87, 15.95], [-5.47, 7.73, 17.77], [0.0, 1.29, 17.77], [3.63, 5.14, 19.58], [1.8, 3.87, 19.56], [-5.48, 7.67, 21.32], [-0.04, 1.27, 21.36], [3.52, 5.07, 23.15], [1.82, 3.62, 23.16], [-1.82, 2.21, 7.28], [0.0, 6.36, 6.73], [0.0, 5.17, 8.61], [-1.82, 3.87, 8.67], [-1.82, 2.57, 10.5], [0.0, 6.44, 10.48], [0.0, 5.16, 12.3], [-1.82, 3.87, 12.3], [-1.82, 2.58, 14.12], [0.0, 6.44, 14.12], [0.0, 5.16, 15.95], [-1.82, 3.87, 15.95], [-1.82, 2.58, 17.77], [0.0, 6.44, 17.77], [0.0, 5.18, 19.63], [-1.81, 3.87, 19.59], [-1.83, 2.61, 21.45], [0.03, 6.46, 21.48], [0.11, 4.99, 23.23], [-1.86, 3.99, 23.25], [-2.13, 5.28, 44.47], [-1.04, 8.38, 44.47], [-2.36, 7.11, 43.21], [-2.89, 3.62, 43.21], [-0.66, 3.23, 43.27], [0.18, 6.51, 43.27], [-1.06, 8.46, 41.89], [-2.05, 5.3, 41.89], [0.42, 4.87, 41.07], [-2.28, 2.92, 41.07], [1.76, 6.21, 39.78], [-1.47, 4.62, 39.78], [-3.73, 5.02, 39.76], [-0.76, 6.79, 39.76], [-2.32, 2.91, 38.49], [0.43, 4.84, 38.49], [-2.01, 5.27, 37.64], [-1.1, 8.49, 37.63], [-2.44, 7.13, 36.36], [-2.85, 3.55, 36.36], [-0.59, 3.15, 36.36], [0.08, 6.55, 36.36], [-1.11, 8.5, 35.09], [-2.0, 5.27, 35.08], [0.43, 4.84, 34.23], [-2.32, 2.91, 34.22], [1.77, 6.2, 32.95], [-1.47, 4.62, 32.95], [-3.74, 5.03, 32.95], [-0.75, 6.78, 32.95], [-2.32, 2.91, 31.68], [0.43, 4.84, 31.68], [-2.01, 5.27, 30.82], [-1.1, 8.49, 30.82], [-2.48, 7.13, 29.54], [-2.83, 3.54, 29.6], [-0.56, 3.16, 29.64], [0.12, 6.53, 29.58], [-1.04, 8.38, 28.25], [-2.01, 5.3, 28.29], [0.36, 5.07, 27.3], [-2.04, 2.85, 27.64], [1.96, 6.21, 26.12], [-1.57, 4.51, 26.15], [-3.78, 5.08, 26.39], [-1.74, 6.56, 25.61], [-3.16, 2.75, 25.62], [0.33, 5.5, 24.7], [1.52, 2.7, 44.47], [2.6, 5.8, 44.47], [1.28, 4.53, 43.21], [-6.53, 6.2, 43.21], [-4.31, 5.81, 43.27], [-3.47, 9.08, 43.27], [2.59, 5.88, 41.89], [1.59, 2.72, 41.89], [-3.22, 7.45, 41.07], [-5.93, 5.5, 41.07], [-1.89, 8.79, 39.78], [-5.11, 7.2, 39.78], [-0.08, 2.44, 39.76], [2.88, 4.21, 39.76], [-5.96, 5.49, 38.49], [-3.21, 7.42, 38.49], [1.64, 2.69, 37.64], [2.54, 5.92, 37.63], [1.2, 4.56, 36.36], [-6.49, 6.13, 36.36], [-4.23, 5.73, 36.36], [-3.57, 9.13, 36.36], [2.54, 5.92, 35.09], [1.64, 2.69, 35.08], [-3.22, 7.42, 34.23], [-5.96, 5.49, 34.22], [-1.87, 8.78, 32.95], [-5.12, 7.2, 32.95], [-0.09, 2.45, 32.95], [2.89, 4.21, 32.95], [-5.96, 5.49, 31.68], [-3.21, 7.42, 31.68], [1.64, 2.69, 30.82], [2.54, 5.92, 30.82], [1.17, 4.56, 29.53], [-6.52, 6.14, 29.58], [-4.3, 5.74, 29.44], [-3.52, 9.12, 29.53], [2.61, 5.8, 28.26], [1.52, 2.61, 28.18], [-3.29, 7.59, 27.29], [-6.2, 5.45, 26.84], [-1.6, 8.62, 26.11], [-5.15, 7.21, 25.98], [-0.1, 2.72, 25.99], [2.61, 4.13, 26.07], [-0.24, 0.82, 24.39], [-4.04, 6.28, 24.27]], "relaxed_positions_A": [[-1.82, 7.36, 7.28], [-3.64, 6.36, 6.73], [-3.64, 5.17, 8.61], [-5.47, 3.87, 8.67], [-1.82, 7.73, 10.5], [-3.64, 6.44, 10.48], [-3.65, 5.16, 12.3], [-5.47, 3.87, 12.3], [-1.82, 7.73, 14.12], [-3.65, 6.44, 14.12], [-3.65, 5.16, 15.95], [-5.47, 3.87, 15.95], [-1.82, 7.73, 17.77], [-3.65, 6.44, 17.77], [-3.63, 5.13, 19.55], [-1.82, 9.02, 19.61], [-1.81, 7.71, 21.43], [-3.64, 6.46, 21.31], [-3.74, 5.3, 23.16], [-1.85, 9.03, 23.28], [-5.47, 7.36, 7.28], [0.0, 1.21, 6.73], [0.0, 0.01, 8.61], [1.82, 3.87, 8.67], [-5.47, 7.73, 10.5], [0.0, 1.28, 10.48], [-7.29, 5.16, 12.3], [1.82, 3.87, 12.3], [1.82, 2.58, 14.12], [0.0, 1.29, 14.12], [0.0, 0.0, 15.95], [1.82, 3.87, 15.95], [-5.47, 7.73, 17.77], [0.0, 1.29, 17.77], [3.63, 5.15, 19.58], [1.81, 3.87, 19.57], [-5.48, 7.69, 21.34], [-0.04, 1.28, 21.39], [3.56, 5.09, 23.18], [1.84, 3.65, 23.2], [-1.82, 2.21, 7.28], [0.0, 6.36, 6.73], [0.0, 5.17, 8.61], [-1.82, 3.87, 8.67], [-1.82, 2.57, 10.5], [0.0, 6.44, 10.48], [0.0, 5.16, 12.3], [-1.82, 3.87, 12.3], [-1.82, 2.58, 14.12], [0.0, 6.44, 14.12], [0.0, 5.16, 15.95], [-1.82, 3.87, 15.95], [-1.82, 2.58, 17.77], [0.0, 6.44, 17.77], [0.0, 5.18, 19.61], [-1.81, 3.87, 19.6], [-1.83, 2.61, 21.44], [0.03, 6.45, 21.49], [0.1, 4.99, 23.23], [-1.86, 3.98, 23.27], [-2.13, 5.29, 44.44], [-1.05, 8.38, 44.44], [-2.36, 7.12, 43.18], [-2.89, 3.62, 43.18], [-0.66, 3.24, 43.25], [0.18, 6.51, 43.25], [-1.06, 8.46, 41.86], [-2.05, 5.3, 41.86], [0.42, 4.87, 41.04], [-2.28, 2.92, 41.04], [1.76, 6.21, 39.75], [-1.47, 4.63, 39.75], [-3.73, 5.02, 39.74], [-0.76, 6.79, 39.74], [-2.32, 2.92, 38.47], [0.43, 4.84, 38.47], [-2.01, 5.27, 37.61], [-1.11, 8.5, 37.61], [-2.45, 7.14, 36.33], [-2.85, 3.56, 36.33], [-0.59, 3.16, 36.33], [0.08, 6.56, 36.34], [-1.11, 8.5, 35.06], [-2.01, 5.27, 35.06], [0.43, 4.84, 34.2], [-2.32, 2.92, 34.2], [1.77, 6.21, 32.93], [-1.47, 4.63, 32.93], [-3.74, 5.03, 32.93], [-0.75, 6.79, 32.92], [-2.32, 2.92, 31.65], [0.43, 4.84, 31.65], [-2.01, 5.27, 30.79], [-1.11, 8.5, 30.79], [-2.48, 7.14, 29.49], [-2.83, 3.55, 29.56], [-0.56, 3.17, 29.64], [0.12, 6.54, 29.58], [-1.04, 8.38, 28.24], [-2.02, 5.3, 28.28], [0.36, 5.08, 27.31], [-2.03, 2.86, 27.64], [1.94, 6.23, 26.1], [-1.58, 4.53, 26.12], [-3.78, 5.07, 26.39], [-1.74, 6.58, 25.68], [-3.17, 2.75, 25.64], [0.3, 5.5, 24.73], [1.51, 2.71, 44.44], [2.6, 5.8, 44.44], [1.28, 4.54, 43.18], [-6.54, 6.2, 43.18], [-4.31, 5.81, 43.25], [-3.47, 9.09, 43.25], [2.59, 5.89, 41.86], [1.59, 2.72, 41.86], [-3.23, 7.45, 41.04], [-5.93, 5.5, 41.04], [-1.89, 8.79, 39.75], [-5.12, 7.21, 39.75], [-0.09, 2.45, 39.74], [2.88, 4.21, 39.74], [-5.97, 5.49, 38.47], [-3.22, 7.42, 38.47], [1.64, 2.69, 37.61], [2.54, 5.92, 37.61], [1.2, 4.56, 36.33], [-6.49, 6.13, 36.33], [-4.23, 5.73, 36.33], [-3.57, 9.13, 36.34], [2.54, 5.92, 35.06], [1.64, 2.69, 35.06], [-3.22, 7.42, 34.2], [-5.97, 5.5, 34.2], [-1.88, 8.78, 32.93], [-5.12, 7.21, 32.93], [-0.09, 2.45, 32.93], [2.89, 4.21, 32.92], [-5.97, 5.49, 31.65], [-3.22, 7.42, 31.65], [1.64, 2.69, 30.79], [2.54, 5.92, 30.79], [1.18, 4.56, 29.49], [-6.51, 6.15, 29.52], [-4.3, 5.75, 29.45], [-3.52, 9.14, 29.52], [2.6, 5.83, 28.24], [1.52, 2.66, 28.18], [-3.3, 7.59, 27.32], [-6.15, 5.5, 26.96], [-1.63, 8.65, 26.1], [-5.18, 7.24, 25.93], [-0.11, 2.73, 26.01], [2.64, 4.15, 26.11], [-0.16, 0.82, 24.46], [-4.01, 6.32, 24.3]], "largest_force_eV_per_A": 0.058}, "notes_on_the_results": {"known_limit": "The crystals have begun to react or mix, which the values include, where atoms have lost at least half of their shortest bonds to their own crystal and are bonded to the other: 2 F of YF₃ (from Y to Be). Our DFT code often warns that a k-mesh, which is shifted off Γ, lacks the crystal's symmetry. For 107 bulk crystals with that warning, the HSE06 gaps were within 0.1 eV of VASP's. Its effect on the slabs is untested.", "warnings": ["The joined cell has rearranged, moving an atom of F in YF₃ by 1.6 Å, and another search could end elsewhere."]}, "run_times": ["structure search with the learned potential PET-MAD and D3 (156 atoms): 383 s on 16 vCPUs (AMD EPYC).", "r²SCAN+rVV10 potentials and edges of a bulk crystal in our DFT code, 2 runs (2 to 16 atoms): 5 s each on 16 vCPUs (AMD EPYC, Intel Xeon).", "HSE06 band edges of a bulk crystal in our DFT code, 2 runs (2 to 16 atoms): 9 s each on 16 vCPUs (AMD EPYC, Intel Xeon).", "r²SCAN+rVV10 relaxation of a slab in our DFT code, 3 runs (60 to 156 atoms): 62 to 1,197 s each on 16 vCPUs (AMD EPYC, Intel Xeon).", "r²SCAN+rVV10 single point of a slab in our DFT code, 3 runs (60 to 156 atoms): 49 to 253 s each on 16 vCPUs (AMD EPYC, Intel Xeon)."]}